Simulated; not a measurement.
{"property": "local vibrational modes of a defect", "host": "zinc-blende ZnS", "formula": "ZnS", "defect": "N on a site of S", "symbol": "N_S", "charge": "-1", "space_group_of_the_host": "F-43m", "series": ["Local modes of an atom on a site of S in zinc-blende ZnS", "Local modes of N_S in zinc-blende ZnS, by charge", "Local modes of N_S(-1) across hosts"], "method": "Every value is calculated by DFT, and not measured, in the plane-wave PAW program VASP 6.6.1, and is in the meta-GGA r²SCAN unless it's under another method's name. The cell has 64 sites, on the lattice of r²SCAN in our DFT code, with a shifted 2×2×2 k-mesh, a cutoff of 500 eV and the PAW files N_GW_new, S_GW and Zn_GW. Its charge has a uniform background, and its forces no correction for that. Each run began with a rough one in PBEsol, from neutral atoms, whose mismatch in charge can set off a BRMIX warning there. The form and spin that it starts from were the lowest at this charge in HSE06, in a search of many sites, shapes and spins in our DFT code, in which this charge is stable for some Fermi levels. That leaves out states whose carrier spreads into the host's bands. Such a search misses a lower form in about 4% of cases. r²SCAN relaxed that start, and moved the light atom (N#1) by ±0.02 Å along three axes. The other force constants began as the perfect supercell's in r²SCAN, with guessed springs for new bonds. Those that a local mode needs were then calculated, by further moves along it, until at least 95% of it lay along calculated moves. That analysis is by our own code. To compare methods, r²SCAN, the screened hybrid HSE06 and the GGAs PBEsol and RPBE were each set to relax the defect in a cell of 64 sites with one k-point, and to move it there along the highest of those modes, up to three (only the highest of a degenerate set), allowing for a small change in their shape. All keep that one lattice. Each method's own would change its values. There is no dispersion term, spin–orbit coupling, temperature or zero-point expansion of the lattice.", "lab_check": "For modes of heavier atoms, r²SCAN passed a check against 45 measured lines in semiconductors, with none in an oxide. It found no mode for one. Its harmonic values of the rest were 2.0% off on average and 9% at worst, and its changes between defects in one host were 8% off, with the right sign in 269 of the 270 that were over 3%. HSE06 was about 2% off, and PBEsol and RPBE 3 to 4% too low. Over both H and heavier atoms, 45 isotope shifts were 4.6% off. Most of the measured lines were read in abstracts, reviews and tables, and no mode in a gap of the host's bands was among them.", "known_error": "No larger cell was tried in this host. In silicon, a cell of this size with this k-mesh mostly gave wavenumbers up to 3% lower than one of 216 sites, and another structure for H beside Pt or Ag. Harder PAW files at 950 eV changed 115 defects' modes by 0.5% on average and 7% at most. Moving every atom changed three defects' by at most 0.2%. A mode near a band's edge can count as local in one cell and not in another, and one can be missed if it's weakly localised, above all in a gap, or if it lies mostly on a displaced neighbour. Under 1,000 cm⁻¹ HSE06's values, which come from its forces, are now and then rough. ", "definitions": "A local mode here lies outside the perfect crystal's phonon bands (over 1% above their top, or in a gap and 2.5% clear of them), and has at least 30% of its kinetic energy on the light atoms and their neighbours. The defect's other atoms may have modes of their own, which are given apart, and only where they were calculated and lie over 2% above the bands. The point group is that of the atoms within about 3 Å of the defect, to 0.05 Å. Modes that it makes degenerate are given as one, at their mean, since the cell's shape and its k-points can split them, and can lower the point group too. Wavenumbers are harmonic unless they're called anharmonic, and are for each element's commonest isotope. Whether a mode shows in infrared absorption or Raman scattering isn't calculated. A light atom's force constants and own wavenumbers are with every other atom held, along its three principal axes, and aren't lines of a spectrum. Its quartiles are those of the wavenumbers among which its kinetic energy along that axis is shared once all atoms move. Inside the host's bands these are rough, since they rest mostly on the perfect crystal's force constants, and are no sharp lines. A small v is a vacancy.", "structure_in_r²SCAN": {"shape": "One N lies on a 4-fold site of S, with 4 Zn at 1.96 Å.", "point_group": "Td", "atoms_Å": {"N#1": "0.000 0.000 0.000", "Zn#2": "1.130 -1.130 1.130", "Zn#3": "-1.130 -1.130 -1.130", "Zn#4": "-1.130 1.130 1.130", "Zn#5": "1.130 1.130 -1.130"}, "largest_force_left_eV/Å": 0.009}, "electrons_in_r²SCAN": {"net_spin_μB": 0, "least_gap_within_one_spin_at_the_k_point_eV": 3.45, "energies_of_other_net_spins_above_it_unrelaxed_with_64_sites_and_one_k_point_eV": {"2 μB": 3.34}}, "top_of_the_host's_phonon_bands_in_r²SCAN": "352 cm⁻¹, from the force constants of a perfect cell of 216 sites. Those lack the long-range field of the longest longitudinal optical waves, which may lie higher, or in a gap. Without that field a gap among the optical bands can also close, and a mode in it then isn't listed.", "local_modes": [{"r²SCAN_wavenumber_cm⁻¹": 568, "degeneracy": 3, "split_in_this_cell_into_cm⁻¹": [568, 568, 567], "lies": "62% above the host's phonon bands", "shares_of_its_kinetic_energy": {"N#1": 0.91, "Zn#3": 0.02, "Zn#4": 0.02, "Zn#5": 0.02}, "isotopes_in_r²SCAN": [{"change": "¹⁵N in place of ¹⁴N at N#1", "wavenumber_cm⁻¹": 550, "shift_cm⁻¹": -17.5}], "by_method_with_64_sites_and_one_k_point_cm⁻¹": {"r²SCAN": 565, "HSE06": 575, "PBEsol": 548, "RPBE": 554}, "methods'_range_as_%_of_their_mean": 4.9}, {"r²SCAN_wavenumber_cm⁻¹": 237, "degeneracy": 1, "lies": "in the gap between the host's phonon bands, from 219 to 274 cm⁻¹", "motion": "It's mostly a motion of other atoms, with under a tenth of its kinetic energy on N#1.", "shares_of_its_kinetic_energy": {"Zn#5": 0.19, "Zn#3": 0.19, "Zn#4": 0.19, "Zn#2": 0.19}, "moves_for_a_longest_of_1": {"Zn#2": "0.57 -0.57 0.57", "Zn#3": "-0.57 -0.57 -0.57", "Zn#4": "-0.57 0.57 0.57", "Zn#5": "0.58 0.58 -0.58"}, "changes_of_bonds_with_those_moves": {"N#1–Zn#5": 0.99, "N#1–Zn#2": 0.99, "N#1–Zn#3": 0.99, "N#1–Zn#4": 0.99}, "by_method_with_64_sites_and_one_k_point_cm⁻¹": {"r²SCAN": 237, "HSE06": 245, "PBEsol": 234, "RPBE": 238}, "methods'_range_as_%_of_their_mean": 4.5}], "light_atoms_in_r²SCAN": [{"atom": "N#1", "neighbours_Å": {"Zn#5": 1.957, "Zn#2": 1.957, "Zn#3": 1.957, "Zn#4": 1.957}, "principal_axes": [{"axis": "-0.25 -0.76 0.60", "force_constant_eV/Å²": 15.2, "own_wavenumber_cm⁻¹": 544, "quartiles_cm⁻¹": [570, 570, 570]}, {"axis": "0.38 0.50 0.78", "force_constant_eV/Å²": 15.2, "own_wavenumber_cm⁻¹": 544, "quartiles_cm⁻¹": [570, 570, 570]}, {"axis": "0.89 -0.42 -0.16", "force_constant_eV/Å²": 15.2, "own_wavenumber_cm⁻¹": 543, "quartiles_cm⁻¹": [570, 570, 570]}]}], "bonds_by_method_with_64_sites_and_one_k_point_Å": {"mean from N#1 to Zn#5, Zn#2, Zn#3 and Zn#4": {"r²SCAN": 1.958, "HSE06": 1.955, "PBEsol": 1.958, "RPBE": 1.965}}, "host_crystal": {"primitive_cell_Å": ["2.6951 -2.6951 0.0000", "-2.6951 0.0000 -2.6951", "2.6951 2.6951 0.0000"], "supercell_matrices": {"64 sites": [[-2, 0, 2], [-2, 0, -2], [-2, -4, -2]]}}, "run_times": ["r²SCAN relaxation, force constants and local modes, in VASP, in the small cell, on a 2×2×2 k-mesh (64 atoms): 3,996 s on 32 vCPUs (Intel Xeon).", "r²SCAN relaxation and displacements, in VASP, in the small cell (64 atoms): 745 s on 16 vCPUs (AMD EPYC).", "HSE06 relaxation and displacements, in VASP, in the small cell (64 atoms): 1,112 s on 32 vCPUs (AMD EPYC).", "PBEsol relaxation and displacements, in VASP, in the small cell (64 atoms): 308 s on 16 vCPUs (Intel Xeon).", "RPBE relaxation and displacements, in VASP, in the small cell (64 atoms): 515 s on 16 vCPUs (AMD EPYC).", "r²SCAN single point at another spin, in VASP, in the small cell (64 atoms): 246 s on 16 vCPUs (Intel Xeon)."]}